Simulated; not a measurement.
{"property": "how strain changes a point defect's energies", "host": "monoclinic ZrO2", "formula": "ZrO2", "defect": "Ca on a site of Zr paired with Cl on a site of O", "symbol": "Ca_Zr–Cl_O", "method": "Plane-wave PAW DFT, in a supercell of 144 sites with one k-point away from Γ, Gaussian smearing of 0.01 eV and no symmetry, at 0 K and without vibrations, dispersion or spin–orbit coupling. Each charge starts from its own lowest site, structure and spin, which a search of many sites, rebonded shapes and random moves had found in r²SCAN and HSE06, without strain and with an older build. HSE06 relaxed the atoms to 0.005 eV/Å without strain, and to 0.01 at each strain of the series. DD-r²SCAN and r²SCAN each moved the atoms again, without strain. Each method has its own lattice and elastic constants, and its cutoff's middle is 510 eV in HSE06, 570 eV in DD-r²SCAN and 570 eV in r²SCAN. DD-r²SCAN is a dielectric-dependent global hybrid on r²SCAN, whose 20.6% of exact exchange is the inverse of r²SCAN's optical permittivity. Each relaxed cell was searched for lower electronic states, with an open shell's net spin held. A strained one starts from the unstrained structure and magnetic order, so another form may come lower under strain. Dipoles come from the stress less the perfect supercell's, averaged over the defect's own symmetry. Charged formation energies have Kumagai and Oba's correction, with r²SCAN's static permittivity and its slope in the strain. Their dipoles take the band edge's own slope, in place of the program's estimated offset.", "known_error": "Against measurements, and as a share of their mean size, HSE06 missed the volumes of 12 dopants in Si, Ge, GaAs and diamond by 20% on average, the pressure shifts of 16 levels in Si, Ge, GaAs and InP by 19%, and the traceless dipoles of 6 defects in Si and diamond by 26%, with every clear sign right. Most of those levels' shifts are largely the band's own. No other host was checked, and so no oxide or nitride.", "definitions": "Strain and stress are positive in tension. The conventional cell's a lies along x and its b in the plane of x and y, and tensors are listed as xx, yy, zz, yz, xz and xy. The elastic dipole is minus the formation energy's slope in the strain, with the atoms' chemical potentials fixed. The relaxation volume is that energy's slope in the pressure, where 1 Å³ is 6.24 meV/GPa. It's the crystal's change of volume at a fixed number of sites. An atom's listed neighbours are only its nearest, and may leave out bonds that are over about a tenth longer. A charged defect's values depend on where its electrons go, and have the Fermi level tied to the valence band's top unless they name the conduction band. Where a strain splits either edge, dipoles and slopes take its mean, while the series takes the highest valence state and the lowest conduction one. Under biaxial strain the crystal is a film on the named plane with a free face, and under uniaxial stress a bar along the named direction with free sides, both by linear elasticity. The values hold only for the printed form and its copies under the host's symmetry. Any form on an unlike site or along an unlike bond wasn't strained, though it can lie close in energy and have slopes of the other sign.", "notes": ["By the search it can also take the charge +1, +2 and +3, at which it wasn't strained.", "All the methods share a supercell and k-point that needn't have the host's symmetry. Where an unpaired electron has nearly equal orbitals to choose from, that can pick one or turn the dipole.", "In HSE06 the charge -2 has a carrier that is only weakly bound, and spreads over many atoms. Its dipole's shape and axis may follow the supercell and its k-point, so those, its slopes and its series away from pure pressure are unreliable in every method."], "host_crystal": {"space_group": "P2_1/c", "a_b_c_Å": {"HSE06": [5.15, 5.197, 5.323], "DD-r²SCAN": [5.135, 5.199, 5.305], "r²SCAN": [5.153, 5.225, 5.33]}, "β_in_HSE06_degrees": 99.6, "volume_per_atom_Å3": {"HSE06": 11.71, "DD-r²SCAN": 11.65, "r²SCAN": 11.8}, "bulk_modulus_GPa": {"HSE06": 203, "DD-r²SCAN": 185, "r²SCAN": 176}, "elastic_constants_in_HSE06_GPa": {"C11": 344, "C12": 177, "C13": 107, "C15": 45, "C22": 393, "C23": 170, "C25": -6, "C33": 293, "C35": 1, "C44": 87, "C46": -10, "C55": 92, "C66": 130}, "band_gap_eV": {"HSE06": 5.3, "DD-r²SCAN": 6.02, "r²SCAN": 4.15}, "gap_under_pressure_meV_per_GPa": {"HSE06": -3.6, "DD-r²SCAN": 1.9, "r²SCAN": 0.8}, "dipole_to_add_per_unit_charge_for_the_conduction_band_in_HSE06_eV": [0.1, 3.7, -3.5, 0.0, -2.1, 0.0]}, "states": [{"charge": -1, "net_spin_μB": 0, "structure_in_HSE06": {"point_group_within_0.1_Å": "1", "in_words": "One Ca has 6 O at 2.20 to 2.45 Å and 1 Cl at 2.65 Å, and lies on a site of Zr, which in the perfect crystal has 7 neighbours at a mean 2.15 Å. One Cl has 2 Zr at 2.42 to 2.45 Å, 5 O at 2.61 to 2.91 Å and 1 Ca at 2.65 Å, and lies 0.77 Å from a site of O, which in the perfect crystal has 3 neighbours at a mean 2.08 Å. The host's other largest moves are O by 0.38 Å, Zr by 0.35 Å and Zr by 0.33 Å.", "nearest_atoms_Å": ["Ca 0.25 -0.18 1.30", "Cl -0.26 0.20 -1.27", "O -0.96 1.54 1.94", "O 1.00 -1.68 2.75", "O -1.69 -1.21 0.83", "O 1.46 1.02 2.94", "O 1.46 -1.74 -0.02", "Zr 0.90 2.32 -1.50", "O 1.90 1.18 0.11", "Zr -2.53 -0.68 -0.97", "O -1.20 -2.20 -1.65", "O 0.11 1.66 -3.52"]}, "Bader_charges_and_volumes_in_HSE06": "Ca +1.59 e and 10.7 Å³; Cl -0.71 e and 19.3 Å³; the perfect host's O -1.36 e and 12.7 Å³; the perfect host's Zr +2.73 e and 9.8 Å³", "elastic_dipole_eV": {"HSE06": [21.3, 26.2, 4.5, -1.7, 2.0, 8.0], "DD-r²SCAN": [21.1, 25.6, 4.4, -1.6, 2.2, 8.1], "r²SCAN": [20.2, 24.1, 4.3, -1.5, 2.2, 7.7]}, "relaxation_volume_Å3": {"HSE06": 10.8, "DD-r²SCAN": 9.6, "r²SCAN": 9.9}, "relaxation_volume_with_the_Fermi_level_at_the_conduction_band_Å3": {"HSE06": 11.4, "DD-r²SCAN": 9.3, "r²SCAN": 9.7}, "slopes_of_the_formation_energy": {"meV_per_%_of_biaxial_strain": {"(0 0 1)": {"HSE06": -424, "DD-r²SCAN": -415, "r²SCAN": -392}}, "meV_per_%_of_strain_under_uniaxial_stress": {"[1 0 0]": {"HSE06": -92, "DD-r²SCAN": -85, "r²SCAN": -84}}}}, {"charge": -2, "net_spin_μB": 1, "structure_in_HSE06": {"point_group_within_0.04_Å": "1", "in_words": "One Ca has 6 O at 2.20 to 2.44 Å and 1 Cl at 2.65 Å, and lies on a site of Zr, which in the perfect crystal has 7 neighbours at a mean 2.15 Å. One Cl has 2 Zr at 2.43 to 2.46 Å, 4 O at 2.60 to 2.91 Å and 1 Ca at 2.65 Å, and lies 0.78 Å from a site of O, which in the perfect crystal has 3 neighbours at a mean 2.08 Å. The host's other largest moves are Zr by 0.41 Å, O by 0.38 Å, O by 0.37 Å and Zr by 0.30 Å. The largest moments, in μB, are 0.40 on Zr.", "nearest_atoms_Å": ["Ca 0.26 -0.17 1.30", "Cl -0.27 0.20 -1.27", "O -0.95 1.55 1.95", "O 1.02 -1.67 2.76", "O -1.67 -1.24 0.85", "O 1.49 -1.74 -0.01", "O 1.48 1.03 2.95", "O 1.92 1.18 0.13", "Zr 0.91 2.31 -1.48", "Zr -2.53 -0.73 -0.93", "O -1.13 -2.23 -1.67", "O 0.13 1.67 -3.51", "O -4.12 -1.68 0.11"]}, "Bader_charges_and_volumes_in_HSE06": "Ca +1.59 e and 10.7 Å³; Cl -0.72 e and 19.5 Å³", "elastic_dipole_eV": {"HSE06": [25.2, 27.0, 5.9, -1.4, 0.0, 5.1], "DD-r²SCAN": [26.0, 26.3, 7.7, -1.2, -0.1, 4.9], "r²SCAN": [24.6, 25.0, 6.7, -1.2, 0.2, 5.2]}, "relaxation_volume_Å3": {"HSE06": 12.9, "DD-r²SCAN": 13.6, "r²SCAN": 13.3}, "relaxation_volume_with_the_Fermi_level_at_the_conduction_band_Å3": {"HSE06": 14.1, "DD-r²SCAN": 13.0, "r²SCAN": 13.1}, "slopes_of_the_formation_energy": {"meV_per_%_of_biaxial_strain": {"(0 0 1)": {"HSE06": -467, "DD-r²SCAN": -445, "r²SCAN": -426}}, "meV_per_%_of_strain_under_uniaxial_stress": {"[1 0 0]": {"HSE06": -136, "DD-r²SCAN": -142, "r²SCAN": -135}}}}], "levels": [{"transition": "(-1/-2)", "notes": ["In r²SCAN it lies outside the gap."], "above_the_valence_band_eV": {"HSE06": 5.09, "DD-r²SCAN": 5.54, "r²SCAN": 4.26}, "growth_of_its_distance_from_the_valence_band_meV_per_GPa": {"HSE06": 13, "DD-r²SCAN": 25, "r²SCAN": 22}, "growth_of_its_distance_from_the_conduction_band_meV_per_GPa": {"HSE06": -17, "DD-r²SCAN": -23, "r²SCAN": -21}}], "agreement_of_the_methods": "Each of the defect's volumes and slopes has 3 methods. Of the 10 that aren't close to zero, they agree on every sign, and their range is a median 9% of the largest size. They agree on the order of the charges' volumes.", "series_in_HSE06": {"hydrostatic_pressure": {"volume_change_%": [-1.5, 0.0, 1.5], "pressure_GPa": [2.91, 0.0, -3.05], "band_gap_eV": [5.294, 5.296, 5.311], "charge_-1": {"change_in_formation_energy_meV": [198, 0, -219], "mean_distance_from_Ca_to_its_6_nearest_O_Å": [2.292, 2.31, 2.33], "mean_distance_from_Cl_to_its_2_nearest_Zr_Å": [2.433, 2.437, 2.438]}, "charge_-2": {"change_in_formation_energy_meV": [249, 0, -251], "mean_distance_from_Ca_to_its_6_nearest_O_Å": [2.294, 2.311, 2.33], "mean_distance_from_Cl_to_its_2_nearest_Zr_Å": [2.442, 2.447, 2.45]}, "(-1/-2)_above_the_valence_band_eV": [5.143, 5.091, 5.059]}, "biaxial_strain_on_(0 0 1)": {"strain_%": [-2.0, -1.0, 0.0, 1.0, 2.0], "stress_GPa": [-8.19, -4.09, 0.0, 3.97, 7.74], "volume_change_per_unit_strain": 1.05, "band_gap_eV": [5.553, 5.396, 5.296, 5.226, 5.17], "rise_of_the_valence_top_beyond_its_mean_slope_meV": [-42, -12, 0, -10, -36], "charge_-1": {"change_in_formation_energy_meV": [944, 447, 0, -410, -794], "mean_distance_from_Ca_to_its_6_nearest_O_Å": [2.283, 2.296, 2.31, 2.325, 2.341], "mean_distance_from_Cl_to_its_2_nearest_Zr_Å": [2.396, 2.416, 2.437, 2.457, 2.479]}, "charge_-2": {"change_in_formation_energy_meV": [1059, 498, 0, -447, -858], "mean_distance_from_Ca_to_its_6_nearest_O_Å": [2.284, 2.297, 2.311, 2.325, 2.341], "mean_distance_from_Cl_to_its_2_nearest_Zr_Å": [2.408, 2.427, 2.447, 2.466, 2.485]}, "(-1/-2)_above_the_valence_band_eV": [5.206, 5.142, 5.091, 5.053, 5.026]}, "uniaxial_stress_along_[1 0 0]": {"strain_%": [-1.0, 0.0, 1.0], "stress_GPa": [-2.3, 0.0, 2.43], "volume_change_per_unit_strain": 0.47, "band_gap_eV": [5.296, 5.296, 5.285], "charge_-1": {"change_in_formation_energy_meV": [87, 0, -98], "mean_distance_from_Ca_to_its_6_nearest_O_Å": [2.304, 2.31, 2.316], "mean_distance_from_Cl_to_its_2_nearest_Zr_Å": [2.434, 2.437, 2.439]}, "charge_-2": {"change_in_formation_energy_meV": [133, 0, -141], "mean_distance_from_Ca_to_its_6_nearest_O_Å": [2.305, 2.311, 2.316], "mean_distance_from_Cl_to_its_2_nearest_Zr_Å": [2.444, 2.447, 2.449]}, "(-1/-2)_above_the_valence_band_eV": [5.137, 5.091, 5.048]}}, "run_times": ["HSE06 relaxation and search for lower states of the perfect supercell, in the DFT code (144 atoms): 37 s on one H200.", "HSE06 relaxation and search for lower states, in the DFT code, 2 runs (144 atoms): 33 to 45 s each on one H100.", "HSE06 relaxations and searches for lower states under strain of the perfect supercell, in the DFT code, 2 runs (144 atoms): 54 to 107 s each on one H100.", "HSE06 relaxations and searches for lower states under strain of the perfect supercell, in the DFT code (144 atoms): 51 s on one H200.", "HSE06 relaxations and searches for lower states under strain, in the DFT code, 2 runs (144 atoms): 219 to 239 s each on one H100.", "DD-r²SCAN relaxation and search for lower states of the perfect supercell, in the DFT code (144 atoms): 49 s on one H200.", "DD-r²SCAN relaxation and search for lower states, in the DFT code, 2 runs (144 atoms): 55 to 60 s each on one H100.", "r²SCAN relaxation and search for lower states of the perfect supercell, in the DFT code (144 atoms): 147 s on 8 vCPUs (AMD EPYC).", "r²SCAN relaxation and search for lower states, in the DFT code, 2 runs (144 atoms): 347 to 384 s each on 8 vCPUs (AMD EPYC 9755)."]}